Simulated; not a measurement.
{"formula": "NaReF8", "space_group": "P4/nmm", "property": "orbital make-up of the electronic states", "method": {"name": "r²SCAN, with Löwdin's projections of the states", "program": "our DFT code", "known_error": "In our tests on 61 crystals, our DFT code and VASP agreed within 0.05 eV on a centre and 1 point on a share nine times in ten, but another choice of orbitals often changes a share by 10 to 60% of itself, and typically moves a centre by 0.1 eV, or by 0.3 for an early metal's d and 0.7 for a metal's p."}, "notes": ["Our DFT code projects the states on free atoms' orbitals, made orthogonal by Löwdin's method, and our own script averages over energy, so counts and shares are approximate.", "A shell's centre is the mean energy of the middle 80% of its filled states, over all its element's atoms, and its marks are the means around their 10% and 90% points. Its count includes its share of the bonds, so a formally empty shell has one too.", "What a shell has below the lowest energy that is counted, as in the 2s bands of N, O and F, is left out, so its count can be short.", "Energies are from the valence-band top, and states are counted down to −12 eV. A shell may have gaps between its marks, so its centre is a mean and needn't be a level. Weight in a distant band can pull a mark far out, and the centre too.", "The shares of the highest filled and the lowest empty state are means over any states that are degenerate with them. Those within 0.3 eV can differ, since a flatter band nearby can outweigh that state.", "The rest of the states lies in shells that aren't named, such as most elements' outer s, or in no orbital, as between the atoms. Most metals' empty p shells aren't projected on, so their neighbours' counts and shares take in part of that weight.", "These states are calculated without spin–orbit coupling, which would split Re 5d.", "The remaining notes are on the crystal's structure and ground state.", "The gap of a halide in r²SCAN is typically 25 to 35% too narrow, by our tests."], "structure": {"origin_choice": 2, "cell": {"a": 7.096, "c": 4.804}, "sites": [["Na", "2a", 0.75, 0.25, 0], ["Re", "2c", 0.25, 0.25, 0.4062], ["F", "8i", 0.25, 0.0241, 0.6149], ["F", "8j", 0.0921, 0.0921, 0.1872]], "relaxed_in": "r²SCAN", "starting_structure": "a guess, made by putting other elements into another crystal's structure, and relaxing or resizing it with learned potentials"}, "values": {"filled_shells": {"Re 5d": {"electrons_per_atom": 3.4, "centre_eV": -5.52, "lower_mark_eV": -5.8, "upper_mark_eV": -4.8}, "F 2p": {"electrons_per_atom": 5.4, "centre_eV": -2.3, "lower_mark_eV": -5.4, "upper_mark_eV": -0.5}}, "shares_within_0.3_eV_of_the_valence_band_top_percent": {"F 2p": 100}, "shares_within_0.3_eV_of_the_conduction_band_bottom_percent": {"Re 5d": 58, "F 2p": 39, "the rest": 3}, "shares_of_the_highest_filled_state_percent": {"F 2p": 100}, "shares_of_the_lowest_empty_state_percent": {"Re 5d": 59, "F 2p": 37, "the rest": 4}}, "ground_state": {"method": "r²SCAN", "program": "our DFT code", "energy_above_hull_meV_per_atom": 4, "magnetic_order": "none"}, "run_times": {"this_property": ["Our DFT code, r²SCAN single point with density of states (20 atoms, 80 k-points, 768-point k-mesh for the density of states): 27 s on 16 vCPUs (Intel Xeon)."]}}